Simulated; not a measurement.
{"formula": "Mo6PtGe", "space_group": "Pm-3", "property": "plasma frequency and Fermi velocity", "method": {"name": "r²SCAN", "program": "The DFT code and BoltzTraP2 26.3.1", "known_error": "In our tests on 28 metals, its plasma frequencies missed the measured ones by 13% in the median and were mostly too high, most of all in the magnets Fe and FeSn, at 1.7 and 2.6 times the measured."}, "notes": ["BoltzTraP2 interpolated the bands from 1665 irreducible k-points. The sums over the Fermi surface are at 300 K, without spin–orbit coupling. The plasma frequency is Drude's, unscreened. All electrons are taken to have one mean free path λ, which isn't calculated. Correlations that make electrons heavier are left out."], "values": {"plasma_frequency_eV": 3.48, "rms_fermi_velocity_1e5_m_per_s": 3.74, "resistivity_times_mean_free_path_1e-16_ohm_m2": 17.3}, "structure": {"cell": {"a": 4.962}, "sites": [["Mo", "6f", 0.2546, 0, 0.5], ["Pt", "1a", 0, 0, 0], ["Ge", "1b", 0.5, 0.5, 0.5]], "relaxed_in": "r²SCAN", "starting_structure": "a guess, made by putting other elements into another crystal's structure, and relaxing or resizing it with learned potentials"}, "ground_state": {"method": "r²SCAN", "program": "dft", "energy_above_hull_meV_per_atom": 9, "magnetic_order": "none"}, "notes_on_the_results": {"notes": ["On their own k-mesh, these sums have 0.51 states per eV and atom at the Fermi level."]}, "run_times": {"this_property": ["r²SCAN single point with band energies, 2 runs (8 atoms, 432 k-points): 12 s (bands at 48 k-points) and 16 s (bands at 119 k-points) on 4 vCPUs (AMD EPYC).", "r²SCAN single point with band energies, 7 runs (8 atoms, 432 k-points): from 11 s (bands at 320 k-points) to 23 s (bands at 1,665 k-points) on 16 vCPUs (AMD EPYC), summing to 1.7 min.", "BoltzTraP2, band interpolation and Boltzmann transport, 5 runs (8 atoms, 5 bands): from 3 s (48 irreducible k-points) to 27 s (1,665 irreducible k-points) on 4 vCPUs (AMD EPYC), summing to 48 s.", "Together these used 32 vCPU-minutes."]}}